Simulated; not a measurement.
{"reaction": "InH(CH3)2 + H2 → InH2(CH3) + CH4", "what": "Hydrogenolysis in the gas: one H of H2 takes the place of CH3 on In, and that leaves with the other.", "about": "One reaction of two uncharged molecules in the gas. The first is a precursor for atomic layer or chemical vapour deposition, a fragment of one or the product of its earlier exchanges, and the other a co-reactant, etchant, by-product or radical that it may meet. Such reactions run where doses overlap, and are only analogues of those on a surface. The reaction was listed by rule, so the same pair may react faster in another way, and its molecules may never have been made. Each is taken as a monomer, though some, such as BH3 and many of Al's, dimerise. Formulas show which atoms are joined, and no multiple bonds.", "method": {"program": "PySCF 2.15.1, in Gaussian basis sets with density fitting. Elements beyond Kr have scalar-relativistic core potentials, and lighter ones no relativity.", "search": "The learned potential OrbMol-v2 searched each molecule's shapes, conformers and spins. It sought the path from random guesses with the bonds half made, and by drawing the free molecules together, and followed each saddle down on both sides. Isomers of one complex are taken to interconvert freely.", "structures": "The lowest few forms of each molecule and the lowest path's saddles were relaxed in ωB97X-D3(BJ), in def2-TZVP with def2-SVP on C and H. So were that path's intermediates, and the reactants' complex and the deepest one where the potential binds them by over 34 kJ/mol, in one whole spin. That functional also gave the harmonic vibrations (by finite differences), the dipoles, the Mayer bond orders and the Hirshfeld charges, whose free atoms are spherical, spin-restricted Hartree–Fock ones.", "energies": "Single points on those structures in def2-TZVPD, with no counterpoise correction. ωB97M-V is the main method, and each molecule has the spin that is lowest in it. Open shells are unrestricted, and so is a singlet saddle, pair's complex or molecule with a partly filled d shell, where ωB97X-D3(BJ) finds that lower. Those states were tested for stability only in that functional, from which the others start. The d⁰ molecules of Cr, Ru and Os were tested too, unless a doubt says otherwise, but are taken as open shells only where all four functionals prefer that by 8 kJ/mol or more, since exact exchange favours it. Other singlet molecules are restricted and untested. r²SCAN has no exact exchange, and usually puts barriers too low. Spin–orbit coupling is left out, but for the levels of free O, OH and halogen atoms, which are from separate first-order PBE0 runs in our DFT code.", "CCSD(T)": "On restricted Hartree–Fock orbitals with a frozen core, in def2-TZVPP, plus MP2's change on going to def2-QZVPP. It isn't extrapolated to a complete basis. Transition metals' outer s and p shells, and the d shells of Ga to Br and In to I, are correlated in these valence bases with no counterpoise correction, which overbinds their saddles and complexes (by up to 26 kJ/mol, or 39%, in a few tests in MP2).", "thermal_terms": "Ideal gases at 1 bar, of rigid rotors with unscaled harmonic vibrations, each in one conformer. The entropy of modes under about 100 cm⁻¹ is damped by Grimme's formula. All the methods share these terms.", "rates": "Transition-state theory from the free reactants over each saddle, with Eckart's tunnelling. That is in series with their meeting, as hard spheres 5 Å across, and with the products' parting, by detailed balance with such a meeting (or for a single product, with its falling apart at kT/h). They're forward rates, in the limit of high pressure, with any complex in a steady state. An error of 10 kJ/mol changes one eightfold at 300 °C. The shared entropies' error can be tenfold too, and isn't in the spread."}, "known_errors": ["Against measurements on small molecules, ωB97M-V missed three of our five marks. Its reaction enthalpies are off by 7 kJ/mol on average (8%) in 27 cases with no transition metal, which passed, and by 20 (24%) in 14 with one, which missed. Its 16 rates of abstraction are off threefold on average, which passed. Its 12 other rates are off twentyfold, and their changes between like cases by 106%, which missed. The worst are its only two of transition metals: Ti(NMe2)4 with NH3 is ten million times too slow, for no known reason, and Fe(CO)4 with H2, which changes spin, 20,000 times too fast. Its 20 activation energies are off by 7 kJ/mol (42%), which missed. In that order CCSD(T), which lacks that Ti case, is off by 6%, 16%, elevenfold, eightfold and 21%. Four more cases have no calculated rate. Nearly all the rates are of silanes and germanes, and none is of Mo, W, Ru, Rh or Ir, nor of an exchange between centres, a silylation, an addition to an oxo or a transfer of O.", "In 47 random cases with a rate, most of them small, a separate search from other random starts gave one over ten times higher in 1 (2%), by 300,000 times, and over ten times lower in 2.", "DFT refines only the potential's lowest saddle for a stage, unless that fails. "], "molecules": {"InH(CH3)2": {"spin": "singlet", "reacting_bonds": ["In–C 2.15 Å, order 1.02"], "charges_e": ["In +0.55"], "dipole_D": 0.66, "symmetry_number": 2}, "H2": {"spin": "singlet", "reacting_bonds": ["H–H 0.76 Å, order 1.00"], "dipole_D": 0.0, "symmetry_number": 2}, "InH2(CH3)": {"spin": "singlet", "reacting_bonds": ["In–H 1.73 Å, order 0.94"], "charges_e": ["In +0.50"], "dipole_D": 0.74, "symmetry_number": 2}, "CH4": {"spin": "singlet", "reacting_bonds": ["H–C 1.10 Å, order 1.00"], "dipole_D": 0.0, "symmetry_number": 12}}, "reaction_enthalpy_at_298_K_kJ_mol": {"ωB97M-V": -38.3, "PW6B95-D3(BJ)": -38.5, "PBE0-D3(BJ)": -38.8, "r²SCAN-D4": -36.7, "CCSD(T)": -32.0, "range": "6.8 kJ/mol, 18% of their mean size", "signs": "agree"}, "of_which_zero_point_kJ_mol": 13.4, "reaction_entropy_at_298_K_J_mol_K": 13.6, "ωB97M-V_reaction_free_energy_at_1_bar_kJ_mol": {"100 °C": -43.7, "200 °C": -45.0, "300 °C": -46.1, "400 °C": -47.0}, "paths": [{"whole_spin": "singlet", "tries": 192, "path": "The lowest found. A lower one may exist.", "stages": [{"saddle_between": "the reactants' complex and the products' complex, by descents in DFT", "imaginary_mode_cm-1": "1576i", "enthalpy_over_the_free_reactants_at_298_K_kJ_mol": {"ωB97M-V": 143.4, "PW6B95-D3(BJ)": 140.5, "PBE0-D3(BJ)": 127.3, "r²SCAN-D4": 122.9, "CCSD(T)": 143.8, "range": "20.9 kJ/mol, 15% of their mean size", "signs": "agree"}, "of_which_zero_point_kJ_mol": 10.6, "entropy_at_298_K_J_mol_K": -114.5, "parting": ["In–C 2.40 Å, order 0.56", "H–H 1.06 Å, order 0.44"], "forming": ["In–H 1.98 Å, order 0.42", "H–C 1.52 Å, order 0.34"], "other_bonds_between_the_two": ["In–H 1.88 Å, order 0.20"], "charge_on_the_first_reactants_atoms_e": 0.06, "structure_Å": "In 0.00 0.00 0.00; C 2.21 -0.64 0.68; H 2.06 -0.67 1.77; H 3.19 -0.15 0.52; H 2.29 -1.66 0.28; C -0.63 -1.45 -1.42; H -0.89 -2.39 -0.91; H 0.19 -1.65 -2.13; H -1.51 -1.11 -1.98; H -0.65 0.96 1.24; H 1.32 1.17 -0.91; H 1.80 0.48 -0.27"}]}], "rates": {"°C": [100, 200, 300, 400], "log10_rate_constant_cm3_per_molecule_and_s": {"ωB97M-V": [-31.5, -27.5, -24.9, -22.9], "PW6B95-D3(BJ)": [-31.1, -27.2, -24.6, -22.7], "PBE0-D3(BJ)": [-29.2, -25.8, -23.4, -21.7], "r²SCAN-D4": [-28.6, -25.3, -23.0, -21.3], "CCSD(T)": [-31.5, -27.6, -24.9, -23.0], "range": [2.9, 2.3, 1.9, 1.7]}, "ωB97M-V_log10_chance_per_collision": [-22.7, -18.8, -16.2, -14.3], "ωB97M-V_limited_at_300_°C_by": "a saddle", "ωB97M-V_tunnelling_factor_at_the_highest_saddle": [9.8, 3.2, 2.1, 1.7]}, "run_times": ["search over shapes, conformers and spins, with the learned potential OrbMol-v2, 4 runs (2 to 10 atoms): 9 to 23 s each on 4 vCPUs (AMD EPYC, Intel Xeon).", "ωB97X-D3(BJ) relaxations and vibrations, and single points in four functionals, in PySCF, 4 runs (2 to 10 atoms): 8 to 175 s each on 4 vCPUs (AMD EPYC).", "search for a reaction's path, with the learned potential OrbMol-v2, 2 runs (12 atoms): 275 to 352 s each on 16 vCPUs (AMD EPYC, Intel Xeon).", "ωB97X-D3(BJ) saddle search and vibrations, and single points in four functionals, in PySCF (12 atoms): 674 s on 4 vCPUs (AMD EPYC).", "CCSD(T) in a triple-zeta basis, and MP2 in that and a quadruple-zeta one, in PySCF, 2 runs (10 to 12 atoms): 217 to 262 s each on 8 vCPUs (AMD EPYC).", "CCSD(T) in a triple-zeta basis, and MP2 in that and a quadruple-zeta one, in PySCF, 3 runs (2 to 7 atoms): 4 to 47 s each on 4 vCPUs (AMD EPYC)."]}